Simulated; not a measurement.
{"reaction": "NbF5 + BH3 → NbHF4 + BH2F", "what": "Exchange of ligands in the gas: F on Nb changes places with H on the B of BH3.", "about": "One reaction of two uncharged molecules in the gas. The first is a precursor for atomic layer or chemical vapour deposition, a fragment of one or the product of its earlier exchanges, and the other a co-reactant, etchant, by-product or radical that it may meet. Such reactions run where doses overlap, and are only analogues of those on a surface. The reaction was listed by rule, so the same pair may react faster in another way, and its molecules may never have been made. Each is taken as a monomer, though some, such as BH3 and many of Al's, dimerise. Formulas show which atoms are joined, and no multiple bonds.", "method": {"program": "PySCF 2.15.1, in Gaussian basis sets with density fitting. Elements beyond Kr have scalar-relativistic core potentials, and lighter ones no relativity.", "search": "The learned potential OrbMol-v2 searched each molecule's shapes, conformers and spins. It sought the path from random guesses with the bonds half made, and by drawing the free molecules together, and followed each saddle down on both sides. Isomers of one complex are taken to interconvert freely.", "structures": "The lowest few forms of each molecule and the lowest path's saddles were relaxed in ωB97X-D3(BJ), in def2-TZVP with def2-SVP on C and H. So were that path's intermediates, and the reactants' complex and the deepest one where the potential binds them by over 34 kJ/mol, in one whole spin. That functional also gave the harmonic vibrations (by finite differences), the dipoles, the Mayer bond orders and the Hirshfeld charges, whose free atoms are spherical, spin-restricted Hartree–Fock ones.", "energies": "Single points on those structures in def2-TZVPD, with no counterpoise correction. ωB97M-V is the main method, and each molecule has the spin that is lowest in it. Open shells are unrestricted, and so is a singlet saddle, pair's complex or molecule with a partly filled d shell, where ωB97X-D3(BJ) finds that lower. Those states were tested for stability only in that functional, from which the others start. The d⁰ molecules of Cr, Ru and Os were tested too, unless a doubt says otherwise, but are taken as open shells only where all four functionals prefer that by 8 kJ/mol or more, since exact exchange favours it. Other singlet molecules are restricted and untested. r²SCAN has no exact exchange, and usually puts barriers too low. Spin–orbit coupling is left out, but for the levels of free O, OH and halogen atoms, which are from separate first-order PBE0 runs in our DFT code.", "CCSD(T)": "On restricted Hartree–Fock orbitals with a frozen core, in def2-TZVPP, plus MP2's change on going to def2-QZVPP. It isn't extrapolated to a complete basis. Transition metals' outer s and p shells, and the d shells of Ga to Br and In to I, are correlated in these valence bases with no counterpoise correction, which overbinds their saddles and complexes (by up to 26 kJ/mol, or 39%, in a few tests in MP2).", "thermal_terms": "Ideal gases at 1 bar, of rigid rotors with unscaled harmonic vibrations, each in one conformer. The entropy of modes under about 100 cm⁻¹ is damped by Grimme's formula. All the methods share these terms.", "rates": "Transition-state theory from the free reactants over each saddle, with Eckart's tunnelling. That is in series with their meeting, as hard spheres 5 Å across, and with the products' parting, by detailed balance with such a meeting (or for a single product, with its falling apart at kT/h). They're forward rates, in the limit of high pressure, with any complex in a steady state. An error of 10 kJ/mol changes one eightfold at 300 °C. The shared entropies' error can be tenfold too, and isn't in the spread."}, "known_errors": ["Against measurements on small molecules, ωB97M-V missed three of our five marks. Its reaction enthalpies are off by 7 kJ/mol on average (8%) in 27 cases with no transition metal, which passed, and by 20 (24%) in 14 with one, which missed. Its 16 rates of abstraction are off threefold on average, which passed. Its 12 other rates are off twentyfold, and their changes between like cases by 106%, which missed. The worst are its only two of transition metals: Ti(NMe2)4 with NH3 is ten million times too slow, for no known reason, and Fe(CO)4 with H2, which changes spin, 20,000 times too fast. Its 20 activation energies are off by 7 kJ/mol (42%), which missed. In that order CCSD(T), which lacks that Ti case, is off by 6%, 16%, elevenfold, eightfold and 21%. Four more cases have no calculated rate. Nearly all the rates are of silanes and germanes, and none is of Mo, W, Ru, Rh or Ir, nor of an exchange between centres, a silylation, an addition to an oxo or a transfer of O.", "In 47 random cases with a rate, most of them small, a separate search from other random starts gave one over ten times higher in 1 (2%), by 300,000 times, and over ten times lower in 2.", "DFT refines only the potential's lowest saddle for a stage, unless that fails. "], "molecules": {"NbF5": {"spin": "singlet", "reacting_bonds": ["Nb–F 1.87 Å, order 0.93"], "charges_e": ["Nb +1.16"], "dipole_D": 0.01, "symmetry_number": 6}, "BH3": {"spin": "singlet", "reacting_bonds": ["B–H 1.20 Å, order 0.98"], "charges_e": ["B +0.18"], "dipole_D": 0.0, "symmetry_number": 6}, "NbHF4": {"spin": "singlet", "reacting_bonds": ["Nb–H 1.73 Å, order 0.96"], "charges_e": ["Nb +1.05"], "dipole_D": 0.09, "symmetry_number": 2}, "BH2F": {"spin": "singlet", "reacting_bonds": ["B–F 1.32 Å, order 1.21"], "charges_e": ["B +0.26"], "dipole_D": 0.79, "symmetry_number": 2}}, "reaction_enthalpy_at_298_K_kJ_mol": {"ωB97M-V": 9.1, "PW6B95-D3(BJ)": 6.1, "PBE0-D3(BJ)": 9.1, "r²SCAN-D4": 21.8, "CCSD(T)": 12.1, "range": "15.7 kJ/mol, 135% of their mean size", "signs": "agree"}, "of_which_zero_point_kJ_mol": 4.2, "reaction_entropy_at_298_K_J_mol_K": 23.8, "ωB97M-V_reaction_free_energy_at_1_bar_kJ_mol": {"100 °C": 0.1, "200 °C": -2.4, "300 °C": -4.7, "400 °C": -7.0}, "paths": [{"whole_spin": "singlet", "tries": 64, "path": "The lowest found. A lower one may exist.", "stages": [{"no_barrier": "On the potential the free reactants can fall together into an intermediate with both the old and the new bonds with no barrier. ωB97X-D3(BJ) single points at 21 places on that approach, from +0 to -69 kJ/mol over those molecules in their lowest spins, show none over 4 kJ/mol, though one between two of them wouldn't show, and that functional and basis tend to bind more than ωB97M-V does."}, {"no_barrier": "On the potential the free products can fall together into an intermediate with both the old and the new bonds with no barrier. ωB97X-D3(BJ) single points at 23 places on that approach, from +1 to -79 kJ/mol over those molecules in their lowest spins, show none over 4 kJ/mol, though one between two of them wouldn't show, and that functional and basis tend to bind more than ωB97M-V does."}], "lowest_complexes_found": [{"what": "an intermediate with both the old and the new bonds", "enthalpy_over_the_free_reactants_at_298_K_kJ_mol": {"ωB97M-V": -53.8, "PW6B95-D3(BJ)": -62.6, "PBE0-D3(BJ)": -61.7, "r²SCAN-D4": -63.4, "range": "9.6 kJ/mol, 16% of their mean size", "signs": "agree"}, "entropy_at_298_K_J_mol_K": -142.0, "parting": ["Nb–F 2.09 Å, order 0.38", "B–H 1.32 Å, order 0.53"], "forming": ["Nb–H 1.94 Å, order 0.43", "B–F 1.52 Å, order 0.64"], "other_bonds_between_the_two": ["Nb–B 2.60 Å, order 0.20"], "charge_on_the_first_reactants_atoms_e": 0.14}]}], "rates": {"no_saddle": "The methods enter only by the reaction's free energy, so their agreement says nothing of the rate's error.", "°C": [100, 200, 300, 400], "log10_rate_constant_cm3_per_molecule_and_s": {"ωB97M-V": [-9.6, -9.4, -9.3, -9.2], "PW6B95-D3(BJ)": [-9.4, -9.3, -9.2, -9.2], "PBE0-D3(BJ)": [-9.6, -9.4, -9.3, -9.2], "r²SCAN-D4": [-11.2, -10.5, -10.1, -9.8], "CCSD(T)": [-9.9, -9.6, -9.4, -9.3], "range": [1.8, 1.2, 0.9, 0.6]}, "ωB97M-V_log10_chance_per_collision": [-0.4, -0.3, -0.2, -0.1], "ωB97M-V_limited_at_300_°C_by": "the reactants' meeting, so this is only a ceiling, and the need to line up can make the real rate far lower"}, "run_times": ["search over shapes, conformers and spins, with the learned potential OrbMol-v2, 4 runs (4 to 6 atoms): 12 to 25 s each on 4 vCPUs (AMD EPYC).", "ωB97X-D3(BJ) relaxations and vibrations, and single points in four functionals, in PySCF, 2 runs (6 atoms): 133 to 174 s each on 8 vCPUs (AMD EPYC).", "ωB97X-D3(BJ) relaxations and vibrations, and single points in four functionals, in PySCF, 2 runs (4 atoms): 14 to 30 s each on 4 vCPUs (AMD EPYC).", "search for a reaction's path, with the learned potential OrbMol-v2 (10 atoms): 176 s on 16 vCPUs (AMD EPYC).", "ωB97X-D3(BJ) single points along a path, in PySCF, 2 runs (10 atoms): 215 to 237 s each on 8 vCPUs (AMD EPYC).", "ωB97X-D3(BJ) relaxation of a complex, its vibrations, and single points in four functionals, in PySCF (10 atoms): 551 s on 8 vCPUs (AMD EPYC).", "CCSD(T) in a triple-zeta basis, and MP2 in that and a quadruple-zeta one, in PySCF, 2 runs (6 atoms): 269 to 463 s each on 8 vCPUs (AMD EPYC).", "CCSD(T) in a triple-zeta basis, and MP2 in that and a quadruple-zeta one, in PySCF, 2 runs (4 atoms): 5 to 11 s each on 4 vCPUs (AMD EPYC)."]}